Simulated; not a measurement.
{"formula": "Y3PdCd3Ge2", "space_group": "P-62m", "property": "plasma frequency and Fermi velocity", "method": {"name": "r²SCAN", "program": "The DFT code and BoltzTraP2 26.3.1", "known_error": "In our tests on 28 metals, its plasma frequencies missed the measured ones by 13% in the median and were mostly too high, most of all in the magnets Fe and FeSn, at 1.7 and 2.6 times the measured."}, "notes": ["BoltzTraP2 interpolated the bands from 252 irreducible k-points. The sums over the Fermi surface are at 300 K, without spin–orbit coupling. The plasma frequency is Drude's, unscreened. All electrons are taken to have one mean free path λ, which isn't calculated. Correlations that make electrons heavier are left out."], "values": {"plasma_frequency_eV": 2.61, "rms_fermi_velocity_1e5_m_per_s": 4.66, "resistivity_times_mean_free_path_1e-16_ohm_m2": 36.0, "lowest_plasma_frequency_eV": 2.07, "highest_plasma_frequency_eV": 3.44, "resistivity_times_mean_free_path_along_best_axis_1e-16_ohm_m2": 21.8, "resistivity_times_mean_free_path_along_worst_axis_1e-16_ohm_m2": 53.6}, "structure": {"cell": {"a": 7.291, "c": 4.255}, "sites": [["Y", "3f", 0.4115, 0, 0], ["Pd", "1a", 0, 0, 0], ["Cd", "3g", 0.7547, 0, 0.5], ["Ge", "2d", "1/3", "2/3", 0.5]], "relaxed_in": "r²SCAN", "starting_structure": "a guess, made by putting other elements into another crystal's structure, and relaxing or resizing it with learned potentials"}, "ground_state": {"method": "r²SCAN", "program": "dft", "energy_above_hull_meV_per_atom": 0, "magnetic_order": "none"}, "notes_on_the_results": {"notes": ["The plasma frequency is 2.07 eV in the ab plane and 3.44 along c, with a root mean square of 2.61. On their own k-mesh, these sums have 0.26 states per eV and atom at the Fermi level.", "The resistivity times λ is 53.6 × 10⁻¹⁶ Ω m² in the ab plane and 21.8 along c, with a harmonic mean of 36.0."]}, "run_times": {"this_property": ["r²SCAN single point with band energies (9 atoms, 324 k-points, bands at 48 k-points): 20 s on 4 vCPUs (Intel Xeon).", "r²SCAN single point with band energies, 4 runs (9 atoms, 324 k-points): from 25 s (bands at 252 k-points) to 34 s (bands at 320 k-points) on 16 vCPUs (Intel Xeon), summing to 1.9 min.", "BoltzTraP2, band interpolation and Boltzmann transport, 3 runs (9 atoms, 5 bands): from 3 s (48 irreducible k-points) to 3 s (252 irreducible k-points) on 4 vCPUs (AMD EPYC), summing to 9 s.", "Together these used 32 vCPU-minutes."]}}